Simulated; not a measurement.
{"material": "Fm-3m Fe₃Al(110) on Immm LiC(101)", "family": "metals on semiconductors and insulators", "design": {"substrate": "LiC", "film": "Fe3Al", "fit": 1}, "method": "One abrupt interface between two stoichiometric slabs in vacuum, at 0 K, with the film strained to the substrate. Indices are on the axes of each space group's standard setting. Each crystal was relaxed beforehand in r²SCAN+rVV10 in VASP. The learned potential PET-MAD ranked its faces and endings, and with D3 chose the arrangement, and but for magnetic metals and some other magnets set the film's thinning and inner displacements and each slab's far face, which DFT holds as they are. r²SCAN+rVV10 in our DFT code (PAW, 480 eV, dipole correction) relaxed up to 6 Å on each side of the interface, and the same atoms of each slab alone, for up to three pairs of endings. The values are those of the pair with the highest work of separation less the cost of its two cuts, which is the potential's less what the bare slabs gain in DFT. Band edges are those of the unstrained bulk crystals in HSE06, plus any spin–orbit shift from r²SCAN in VASP, lined up by the atoms' potentials in each slab's middle, and followed to the interface along any field there.", "check_against_measurements": {"summary": "The barriers were compared with published measurements on 249 pairs, whatever face was measured and with a pair's two barriers related by its measured gap, and were 0.45 eV off for electrons and 0.53 for holes (root mean square), with the largest misses on wide gaps. Their differences between two substrates under one metal beat predicting none, though for electrons only narrowly without the gaps of over 5 eV, but those between two metals on one substrate didn't: they were 0.44 eV off against 0.38, though 70% of those measured at 0.2 eV or more had the right sign. The works were compared with those of 62 pairs, mostly from liquid drops on ceramics or glass and then raised by 28% (the median by which the solid metals' calculated surface energies exceed their liquids' measured surface tensions), and were 0.76 J/m² too high on average, most of all on nitrides, SiC and diamond, and their differences were worse than predicting none (1.04 against 0.54 J/m²). The dipole is unchecked. Where two metals' barriers were calculated to differ by 0.65 eV or more, the measured difference was typically a third of that, so a ranking of metals is the calculation's, and may not hold in real contacts. The 25 electron barriers that were calculated at 0.6 eV or less, with 1.5 eV or more for holes, were 0.5 eV too low on average. About a fifth of the library was added after this comparison: most of its magnets, ordered alloys and semimetals, every crystal of over 24 atoms, and those with Pr, Nd or a noble gas. Eleven electron barriers with those metals, seven of them Cr's, were then 0.77 eV off, or 0.43 without Cr on BN, which was 2.2 eV too low. Three more were stopped unfinished.", "properties": {"electron barrier": {"bar": "missed, with an error in a change of substrate of 0.63 eV, against a bar of 0.40 and 1.31 for predicting no change", "least_change_taken_as_resolved": "0.65 eV"}, "hole barrier": {"bar": "missed, with an error in a change of substrate of 0.80 eV, against a bar of 0.40 and 1.71 for predicting no change", "least_change_taken_as_resolved": "0.8 eV"}}, "failed": {"a barrier's change between two metals on one substrate": "an error of 0.44 eV, against a bar of 0.40 and 0.38 for predicting no change", "work of separation": "an error in a change of 1.04 J/m², against a bar of 0.45 and 0.54 for predicting no change"}}, "known_limit": "Against measurements of liquid metals on crystals with a gap, this method's works of separation did worse than predicting no change. They are those of ideal, clean faces, and can be many times the measured ones, above all on diamond, SiC and nitrides. Our DFT code often warns that a k-mesh, which is shifted off Γ, lacks the crystal's symmetry. For 107 bulk crystals with that warning, the HSE06 gaps were within 0.1 eV of VASP's. Its effect on the slabs is untested.", "warnings": ["r²SCAN often makes a magnetic metal's moments too large, as it may Fe₃Al's.", "Nothing tests how far the two crystals would react in time, or whether this interface could be grown. Other faces, endings or oxygen contents can give very different values."], "caution": "Some of these results are doubtful; see the notes after them.", "substrate": {"formula": "LiC", "space_group": "Immm", "lattice_lengths_A": [3.582, 4.812, 5.329], "face": "(101)", "cells_in_the_ending": 1, "outer_planes_before_relaxing": "Li, C₂ at 0.7 Å, Li at 1.4 Å, Li at 3.0 Å", "on_the_relaxed_bare_face": "each element's outermost atom lies at a depth of 0.0 Å for Li and 0.5 Å for C", "hse06_gap_eV": 4.64, "r2scan_rvv10_gap_without_spin_orbit_coupling_eV": 3.68, "spin_orbit_coupling_included": false, "bare_ionisation_energy_eV": 6.39, "bare_electron_affinity_eV": 1.75}, "film": {"formula": "Fe3Al", "space_group": "Fm-3m", "lattice_lengths_A": [5.755, 5.755, 5.755], "face": "(110)", "cells_in_the_ending": 1, "outer_planes_before_relaxing": "Fe₃Al, Fe₃Al at 2.0 Å", "on_the_relaxed_bare_face": "each element's outermost atom lies at a depth of 0.0 Å for Al and 0.0 Å for Fe", "note": "The lattice lengths are the unstrained crystal's, and the bare levels the strained film's.", "bare_work_function_eV": 4.85}, "fit": "2 cells of Fe₃Al(110) on 3 of LiC(101), with [1-10] along [11-1], in 46.3 Å² and 132 atoms; the film is strained by +2.4% and −3.4% in the plane and +0.5% along its normal", "values": {"electron_barrier_eV": 0.28, "hole_barrier_eV": 4.36, "work_of_separation_J_per_m2": 1.28, "shortest_distance_across_A": 1.84, "interface_dipole_eV": 2.83}, "standard_errors": {"electron_barrier_eV": 0.2, "hole_barrier_eV": 0.2, "interface_dipole_eV": 0.2}, "definitions": {"electron_barrier_eV": "The substrate's conduction edge less the Fermi level.", "hole_barrier_eV": "The Fermi level less the substrate's valence edge.", "work_of_separation_J_per_m2": "The energy to part the interface into two relaxed slabs, with the film still strained.", "shortest_distance_across_A": "The shortest distance between an atom of the substrate and one of the film.", "interface_dipole_eV": "How far joining raises the film's levels against the substrate's, from where a common vacuum level puts them.", "standard_errors": "Rough allowances for tied endings, a field in a slab, charge in r²SCAN's bands or a semimetal's gap on the k-mesh. They aren't statistical, and leave out the method's own error."}, "search": ["the learned potential PET-MAD, with D3's dispersion, relaxed 32 placings, and has a work of separation of 2.74 J/m² for this one", "LiC ends, before relaxing and in one cell of its face, in Li, C₂ at 0.7 Å, Li at 1.4 Å, Li at 3.0 Å", "Fe₃Al ends, before relaxing and in one cell of its face, in Fe₃Al, Fe₃Al at 2.0 Å", "the potential has no spin, and was given Cr in place of Fe", "in the search, magnetic Fe₃Al kept its bulk's structure throughout"], "other_endings": [], "bonding": "shortest distance across 1.84 Å (Fe–C, the film's atom first); contacts within 1.17 times their covalent radii and 0.7 Å of both atoms' shortest: Fe–C 23.7 per nm² at 1.84–2.39 Å, Al–C 4.3 per nm² at 2.20–2.26 Å, Fe–Li 10.8 per nm² at 2.48–2.75 Å, Al–Li 6.5 per nm² at 2.72–2.83 Å", "magnetism": ["bulk Fe₃Al is ferromagnetic, with 2.6 µB on Fe and 7.3 µB for each formula unit, which came lowest from 10 collinear starts in VASP's r²SCAN before it was relaxed, by 131 meV for each magnetic atom; longer and non-collinear orders weren't tried, and the real crystal's may differ", "in our DFT code's spheres, which differ from VASP's, its magnetic atoms nearest the interface have 2.0 to 2.7 µB on Fe, against 2.7 to 2.9 µB on Fe at the bare face; inside the slab they have 2.5 to 2.6 µB on Fe", "with spins started as in the bulk, the joined cell has 87.4 µB, and its parts 89.8"], "moments_of_the_structures_atoms_bohr_magnetons": [-0.0, 0.0, 0.0, -0.0, 0.0, 0.0, 0.0, -0.0, 0.0, 0.0, 0.0, 0.0, 0.0, -0.0, 0.0, 0.0, 0.0, -0.0, -0.0, 0.0, -0.0, -0.0, -0.0, -0.0, -0.0, -0.03, -0.04, -0.01, 0.0, 0.0, 0.0, 0.0, 0.0, 0.0, 0.0, 0.0, 0.0, 0.0, 0.0, 0.0, 0.0, 0.0, -0.0, -0.0, 0.0, 0.0, -0.0, -0.0, -0.0, -0.0, -0.0, -0.0, -0.01, -0.03, -0.06, -0.01, 0.0, -0.0, 0.0, 0.0, 0.0, 0.0, 0.0, 0.0, 0.0, 0.0, 0.0, 0.0, 0.0, 0.0, -0.0, -0.0, 0.0, 0.0, -0.0, -0.0, -0.0, -0.0, -0.0, -0.0, -0.01, -0.04, -0.03, -0.01, 2.84, 2.81, 2.82, -0.12, 2.63, 2.54, 2.55, -0.1, 2.65, 2.54, 2.54, -0.1, 2.6, 2.56, 2.57, -0.1, 2.63, 2.58, 2.53, -0.09, 2.7, 1.96, 2.51, -0.06, 2.84, 2.81, 2.81, -0.12, 2.63, 2.54, 2.54, -0.1, 2.64, 2.53, 2.54, -0.1, 2.6, 2.58, 2.58, -0.1, 2.74, 2.48, 2.46, -0.09, 2.3, 2.28, 2.17, -0.07], "structure": {"cell_A": [[4.012, 0.0, 0.0], [0.633, 11.552, 0.0], [0.0, 0.0, 44.8]], "symbols": "Li C C Li Li C C Li Li C C Li Li C C Li Li C C Li Li C C Li Li C C Li Li C C Li Li C C Li Li C C Li Li C C Li Li C C Li Li C C Li Li C C Li Li C C Li Li C C Li Li C C Li Li C C Li Li C C Li Li C C Li Li C C Li Fe Fe Fe Al Fe Fe Fe Al Fe Fe Fe Al Fe Fe Fe Al Fe Fe Fe Al Fe Fe Fe Al Fe Fe Fe Al Fe Fe Fe Al Fe Fe Fe Al Fe Fe Fe Al Fe Fe Fe Al Fe Fe Fe Al", "substrate_atoms": 84, "positions_from_the_learned_potential_A": [[0.48, 2.65, 7.29], [1.77, 0.9, 7.81], [2.52, 1.9, 7.81], [3.85, 0.13, 8.52], [2.0, 1.5, 10.07], [2.22, 3.57, 10.8], [0.09, 0.72, 10.8], [0.31, 2.78, 11.5], [3.6, 0.31, 13.05], [3.82, 2.37, 13.76], [0.56, 3.37, 13.76], [1.91, 1.58, 14.47], [4.07, 2.96, 16.02], [1.41, 1.17, 16.73], [2.16, 2.17, 16.73], [3.51, 0.38, 17.44], [1.66, 1.76, 18.99], [1.88, 3.82, 19.7], [3.76, 0.97, 19.7], [3.98, 3.03, 20.41], [3.26, 0.57, 21.89], [3.35, 2.69, 22.64], [4.13, 3.68, 22.69], [1.42, 1.9, 23.12], [3.41, 2.8, 24.86], [0.61, 1.34, 25.91], [1.43, 2.24, 25.36], [2.69, 0.36, 24.9], [3.36, 6.5, 7.29], [0.65, 4.75, 7.81], [1.4, 5.75, 7.81], [2.72, 3.98, 8.52], [0.88, 5.35, 10.07], [1.1, 7.42, 10.8], [2.97, 4.57, 10.8], [3.2, 6.63, 11.5], [2.48, 4.16, 13.05], [2.7, 6.22, 13.76], [3.45, 7.22, 13.76], [0.78, 5.43, 14.47], [2.95, 6.81, 16.02], [0.28, 5.02, 16.73], [1.03, 6.02, 16.73], [2.38, 4.23, 17.44], [0.53, 5.61, 18.99], [0.76, 7.67, 19.7], [2.63, 4.82, 19.7], [2.85, 6.88, 20.41], [2.1, 4.48, 21.8], [2.31, 6.54, 22.65], [3.07, 7.53, 22.8], [0.35, 5.79, 23.09], [2.49, 6.41, 24.89], [4.13, 4.56, 26.02], [0.47, 5.65, 25.28], [1.43, 4.06, 24.37], [2.24, 10.35, 7.29], [3.53, 8.6, 7.81], [4.28, 9.6, 7.81], [1.6, 7.83, 8.52], [3.76, 9.2, 10.07], [3.98, 11.27, 10.8], [1.85, 8.42, 10.8], [2.07, 10.48, 11.5], [1.35, 8.01, 13.05], [1.57, 10.07, 13.76], [2.32, 11.07, 13.76], [3.67, 9.28, 14.47], [1.82, 10.66, 16.02], [3.17, 8.87, 16.73], [3.92, 9.87, 16.73], [1.25, 8.08, 17.44], [3.42, 9.46, 18.99], [3.64, 11.52, 19.7], [1.51, 8.67, 19.7], [1.73, 10.73, 20.41], [1.02, 8.31, 21.89], [1.27, 10.36, 22.67], [2.0, 11.37, 22.87], [3.35, 9.59, 23.26], [1.42, 10.34, 24.91], [2.81, 8.72, 25.93], [3.56, 9.79, 25.48], [0.5, 7.74, 24.99], [0.58, 10.37, 37.51], [2.51, 8.92, 37.51], [2.04, 0.26, 37.51], [0.11, 1.7, 37.51], [2.12, 1.7, 35.47], [0.03, 0.26, 35.47], [0.51, 8.92, 35.47], [2.59, 10.37, 35.47], [0.58, 10.37, 33.42], [2.51, 8.92, 33.42], [2.04, 0.26, 33.42], [0.11, 1.7, 33.42], [2.12, 1.7, 31.38], [0.03, 0.26, 31.38], [0.51, 8.92, 31.38], [2.59, 10.37, 31.38], [0.58, 10.37, 29.33], [2.51, 8.92, 29.33], [2.04, 0.26, 29.33], [0.11, 1.7, 29.33], [2.12, 1.7, 27.29], [0.03, 0.26, 27.29], [0.51, 8.92, 27.29], [2.59, 10.37, 27.29], [0.27, 4.59, 37.51], [2.19, 3.15, 37.51], [2.35, 6.04, 37.51], [0.43, 7.48, 37.51], [2.43, 7.48, 35.47], [0.35, 6.04, 35.47], [0.19, 3.15, 35.47], [2.27, 4.59, 35.47], [0.27, 4.59, 33.42], [2.19, 3.15, 33.42], [2.35, 6.04, 33.42], [0.43, 7.48, 33.42], [2.43, 7.48, 31.38], [0.35, 6.04, 31.38], [0.19, 3.15, 31.38], [2.27, 4.59, 31.38], [0.27, 4.59, 29.33], [2.19, 3.15, 29.33], [2.35, 6.04, 29.33], [0.43, 7.48, 29.33], [2.43, 7.48, 27.29], [0.35, 6.04, 27.29], [0.19, 3.15, 27.29], [2.27, 4.59, 27.29]], "relaxed_positions_A": [[0.48, 2.65, 7.29], [1.77, 0.9, 7.81], [2.52, 1.9, 7.81], [3.85, 0.13, 8.52], [2.0, 1.5, 10.07], [2.22, 3.57, 10.8], [0.09, 0.72, 10.8], [0.31, 2.78, 11.5], [3.6, 0.31, 13.05], [3.82, 2.37, 13.76], [0.56, 3.37, 13.76], [1.91, 1.58, 14.47], [4.07, 2.96, 16.02], [1.41, 1.17, 16.73], [2.16, 2.17, 16.73], [3.51, 0.38, 17.44], [1.66, 1.76, 18.99], [1.88, 3.82, 19.7], [3.76, 0.97, 19.7], [3.98, 3.03, 20.41], [3.28, 0.55, 21.97], [3.49, 2.62, 22.65], [4.25, 3.62, 22.67], [1.56, 1.85, 23.33], [3.61, 2.7, 24.92], [0.81, 1.22, 26.09], [1.59, 2.12, 25.5], [2.79, 0.3, 25.41], [3.36, 6.5, 7.29], [0.65, 4.75, 7.81], [1.4, 5.75, 7.81], [2.72, 3.98, 8.52], [0.88, 5.35, 10.07], [1.1, 7.42, 10.8], [2.97, 4.57, 10.8], [3.2, 6.63, 11.5], [2.48, 4.16, 13.05], [2.7, 6.22, 13.76], [3.45, 7.22, 13.76], [0.78, 5.43, 14.47], [2.95, 6.81, 16.02], [0.28, 5.02, 16.73], [1.03, 6.02, 16.73], [2.38, 4.23, 17.44], [0.53, 5.61, 18.99], [0.76, 7.67, 19.7], [2.63, 4.82, 19.7], [2.85, 6.88, 20.41], [2.14, 4.44, 21.93], [2.37, 6.49, 22.65], [3.11, 7.5, 22.75], [0.43, 5.72, 23.27], [2.51, 6.45, 25.26], [3.9, 4.65, 25.97], [0.48, 5.71, 25.37], [1.76, 4.09, 25.12], [2.24, 10.35, 7.29], [3.53, 8.6, 7.81], [4.28, 9.6, 7.81], [1.6, 7.83, 8.52], [3.76, 9.2, 10.07], [3.98, 11.27, 10.8], [1.85, 8.42, 10.8], [2.07, 10.48, 11.5], [1.35, 8.01, 13.05], [1.57, 10.07, 13.76], [2.32, 11.07, 13.76], [3.67, 9.28, 14.47], [1.82, 10.66, 16.02], [3.17, 8.87, 16.73], [3.92, 9.87, 16.73], [1.25, 8.08, 17.44], [3.42, 9.46, 18.99], [3.64, 11.52, 19.7], [1.51, 8.67, 19.7], [1.73, 10.73, 20.41], [1.02, 8.28, 21.97], [1.26, 10.32, 22.71], [2.0, 11.33, 22.77], [3.35, 9.57, 23.4], [1.42, 10.4, 25.17], [2.79, 8.71, 26.18], [3.49, 9.68, 25.57], [0.55, 7.8, 25.24], [0.23, 10.5, 37.74], [2.16, 9.06, 37.74], [1.68, 0.39, 37.74], [-0.24, 1.84, 37.74], [1.76, 1.84, 35.7], [-0.32, 0.39, 35.7], [0.15, 9.06, 35.7], [2.24, 10.5, 35.7], [0.23, 10.5, 33.65], [2.16, 9.06, 33.65], [1.68, 0.39, 33.65], [-0.24, 1.84, 33.65], [1.92, 1.81, 31.65], [-0.17, 0.39, 31.57], [0.32, 9.01, 31.57], [2.4, 10.48, 31.64], [0.7, 10.41, 29.54], [2.63, 8.97, 29.67], [2.18, 0.34, 29.62], [0.27, 1.81, 29.49], [2.33, 1.74, 27.57], [0.24, 0.28, 27.57], [0.69, 8.98, 27.41], [2.79, 10.43, 27.64], [-0.08, 4.73, 37.74], [1.84, 3.28, 37.74], [2.0, 6.17, 37.74], [0.07, 7.61, 37.74], [2.08, 7.61, 35.7], [-0.0, 6.17, 35.7], [-0.16, 3.28, 35.7], [1.92, 4.73, 35.7], [-0.08, 4.73, 33.65], [1.84, 3.28, 33.65], [2.0, 6.17, 33.65], [0.07, 7.61, 33.65], [2.23, 7.58, 31.66], [0.14, 6.15, 31.56], [0.0, 3.25, 31.55], [2.07, 4.69, 31.64], [0.42, 4.63, 29.47], [2.34, 3.2, 29.63], [2.51, 6.09, 29.64], [0.57, 7.52, 29.48], [2.59, 7.55, 27.67], [0.56, 6.08, 27.35], [0.4, 3.21, 27.27], [2.5, 4.64, 27.68]], "largest_force_eV_per_A": 0.054}, "notes_on_the_results": {"warnings": ["The Fermi level has reached r²SCAN's own conduction band, whose carriers hold it back, so the barriers are less sure. The edges are read just behind the relaxed atoms.", "The joined cell has rearranged, moving an atom of Li in LiC by 1.3 Å, and another search could end elsewhere."]}, "run_times": ["structure search with the learned potential PET-MAD and D3 (132 atoms): 448 s on 16 vCPUs (AMD EPYC).", "r²SCAN+rVV10 potentials and edges of a bulk crystal in our DFT code (4 atoms): 5 s on 16 vCPUs (AMD EPYC).", "HSE06 band edges of a bulk crystal in our DFT code (4 atoms): 4 s on 16 vCPUs (AMD EPYC).", "r²SCAN+rVV10 relaxation of a slab in our DFT code, 4 runs (48 to 132 atoms): 28 to 1,231 s each on 16 vCPUs (AMD EPYC).", "r²SCAN+rVV10 single point of a slab in our DFT code (132 atoms): 289 s on 60 vCPUs (Intel Xeon).", "r²SCAN+rVV10 single point of a slab in our DFT code, 2 runs (48 to 84 atoms): 47 to 144 s each on 16 vCPUs (AMD EPYC)."]}